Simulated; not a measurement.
{"formula": "RaMnS3", "space_group": "P6_3/mmc", "property": "Bader charges", "method": {"name": "r²SCAN, with Bader's analysis of the density", "program": "our DFT code", "known_error": "In our tests on over 100 crystals, our DFT code's and VASP's mean charges of an element differed by 0.01 e in the median, and by about 0.3 e at most, in perchlorates, where our DFT code's match a calculation with all the electrons."}, "notes": ["A Bader charge is not an oxidation state: in a salt it's usually smaller, and in an alloy it also counts how the atoms share the space.", "Our own script averages the atoms' charges, and gives any maximum of the density on a bond between two like atoms of a non-metal or metalloid to those atoms.", "The values leave out spin–orbit coupling.", "The remaining notes are on the crystal's structure and ground state.", "Nearly all the compounds of Ra from which the hull is built are copies of like elements' compounds, so a missing competing phase is likelier than usual.", "r²SCAN can choose the wrong magnetic order, or give one to a crystal that really has none."], "caution": "The crystal's structure or ground state is in some doubt; see the notes after the results.", "values": {"mean_charges_e": {"Ra": 1.59, "Mn": 1.34, "S": -0.98}, "mean_basin_volumes_Å3": {"Ra": 29.7, "Mn": 8.9, "S": 26.0}}, "structure": {"cell": {"a": 6.83, "c": 5.768}, "sites": [["Ra", "2c", "1/3", "2/3", 0.25], ["Mn", "2a", 0, 0, 0], ["S", "6h", 0.8433, 0.6866, 0.25]], "relaxed_in": "r²SCAN", "starting_structure": "a guess, made by putting other elements into another crystal's structure, with its cell estimated from like compounds, by learned potentials and a fit to DFT's volumes"}, "ground_state": {"method": "r²SCAN", "program": "our DFT code", "energy_above_hull_meV_per_atom": 0, "magnetic_order": "antiferromagnetic"}, "notes_on_the_results": {"notes": ["The remaining notes are on the crystal's structure and ground state.", "Without a U, the gap in r²SCAN of a compound with moments on an open d shell can be several times too narrow."]}, "run_times": {"this_property": ["Our DFT code, r²SCAN single point with Bader charges (20 atoms, 80 k-points, spin-polarised): 28 s on 16 vCPUs (Intel Xeon)."]}}